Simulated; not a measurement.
{"subject": "Diffusion of H as an interstitial along the (112)[1-10] symmetric tilt boundary of MoSi2 (C11b)", "series": ["Interstitials diffusing along the (112)[1-10] symmetric tilt boundary of MoSi2 (C11b), in which the moving element changes", "Diffusion of H as an interstitial along grain boundaries of MoSi2 (C11b), in which the boundary changes"], "method": "Plane-wave PAW r²SCAN, at a cutoff of 510 eV, with no spin–orbit coupling, zero-point energy, tunnelling or entropy. The periodic cell has 168 sites and one defect, 9.1 Å from its images. Its size is fixed, as are the atoms at its second boundary, 14.1 Å away. The perfect crystal's cell has 81 sites, and meshes that are about as dense. The perfect crystal's lowest form was also relaxed in r²SCAN in a cell of 432 sites. That changes its lowest energy by -0.05 eV in r²SCAN, -0.05 eV in PBEsol and -0.05 eV in RPBE, and the segregation energies count from there. The perfect crystal's barriers are still the smaller cell's. A learned potential proposed the defect's forms and the hops between them, some of several atoms at once, within about 4.5 Å of the boundary. An optimiser of ours then relaxed on r²SCAN's forces the forms that might be lowest, and the forms and saddles of the lowest routes, aiming at 0.03 eV/Å, on 5 k-points and with a Gaussian smearing of 0.25 eV. Those runs had no spin. For some lesser hop it found only a path that stays under the route's top, and no saddle. Hops in which atoms pass from site to site in a ring round the cell, or that take an antisite about half its width from the rest of the defect, were left out. Each relaxed hop was traced from end to end, in steps that move no atom by more than about 0.7 Å, so a short one may have no points but its ends and its top. No frequencies were calculated. Each energy is a single point on 24 k-points, with a search for lower electronic states, extrapolated from a smearing of 0.15 eV. There the program solves a few k-points and interpolates to the rest, and the search's trials take a coarser mesh. The other methods are such single points on r²SCAN's deciding structures, on 24 k-points, scaled to their own volume of MoSi2: PBEsol (480 eV, lengths × 0.9978) and RPBE (480 eV, lengths × 1.0101). Lengths, charges and moments are r²SCAN's. A route is a chain of hops that carries H on without end, at least partly along the named direction, and its migration barrier is its highest point over that defect's lowest form. Each migration barrier counts from the lowest state in its own cell, so where the boundary binds the mover it can have a higher one than the crystal and still carry more.", "known_errors": "In random cases without a gap, a second search, twice as hard and on another potential, changed the easiest direction's value by 0.03 eV on average (2% of the mean value), and by over 0.1 eV in 4 of 32, and the other direction's by 0.02 eV on average (1% of the mean value), and by over 0.1 eV in 3 of 32. In tests, mostly of metals' grain boundaries, a new search in a cell of about twice the area changed the easiest direction's value by 0.15 eV on average (8% of the mean value), and by over 0.1 eV in 7 of 12, and the other direction's by 0.13 eV on average (6% of the mean value), and by over 0.1 eV in 3 of 11. One ordered boundary or interface at 0 K isn't a real one, which is more disordered and has many routes. In MoSi2 and WSi2 a defect's energy can converge slowly with the cell's size. So a weak binding's sign may differ at a lower coverage. ", "lab_check": "Too few measurements could be compared to pass or fail our migration barriers in conducting compounds. The mean error of r²SCAN was 1.56 eV for 3 loosely measured activation energies of guests in films of TiN (205% of their size, with all of ours too high). Such measurements disagree widely, and a film may have open gaps between its grains.", "clean_boundary": {"method": "r²SCAN", "crystal": "C11b", "disorientation_deg": 60.05, "energy_J_m2": 1.623, "excess_volume_A": 0.39, "work_of_separation_J_m2": 3.45, "roomiest_hole_radius_A": 2.3, "roomiest_hole_radius_in_the_bulk_A": 1.73, "repeat_in_coincidence_cells": 1, "found_by": "A search of 1,605 trials on interatomic potentials, ranked by the learned PET-MAD, varied the grains' slide, the boundary's number of atoms and its repeat, at the crystal's composition. r²SCAN relaxed the lowest candidates, and this is the lowest of those that ended soundly, or the simplest that ties with it."}, "in_the_perfect_crystal": [{"defect": "H as an interstitial", "searched": {"PET-MAD": {"starts": 34, "forms": 4, "paths": 106}, "r²SCAN": {"forms": 1, "paths": 2, "further_tops_looked_at": 9}}, "forms": [{"form": "A", "H": {"neighbours_A": {"Si": [1.8, 1.8], "Mo": [1.84, 1.84]}, "next_atom_beyond_those_A": 2.38, "Voronoi_volume_A3": 7.6, "Bader_charge_e": -0.62}, "over_the_lowest_form_eV": {"r²SCAN": 0.0}}], "main_hops": [{"hop": 1, "between_forms": ["A", "A"], "atoms_that_move_A": [["H", 3.2]], "H_at_the_top": {"neighbours_A": {"Si": [1.63, 1.63], "Mo": [1.71]}, "next_atom_beyond_those_A": 2.46, "Voronoi_volume_A3": 8.3, "Bader_charge_e": -0.8}, "top_over_its_two_ends_eV": {"r²SCAN": [0.36, 0.36]}, "top_over_the_lowest_form_eV": {"r²SCAN": 0.36}}], "lowest_route_in_any_direction": {"hops_in_a_repeat": 1, "repeat_A": 3.2, "highest_hop": 1, "migration_barrier_eV": {"r²SCAN": 0.36, "PBEsol": 0.42, "RPBE": 0.36}}}], "at_the_boundary": [{"defect": "H as an interstitial", "searched": {"PET-MAD": {"starts": 65, "forms": 14, "paths": 174}, "r²SCAN": {"forms": 3, "paths": 5}}, "forms": [{"form": "A", "H": {"height_A": 0.35, "neighbours_A": {"Mo": [1.89, 1.98]}, "next_atom_beyond_those_A": 2.31, "Voronoi_volume_A3": 11.3, "Bader_charge_e": -0.3}, "over_the_lowest_form_eV": {"r²SCAN": 0.0}}, {"form": "B", "H": {"height_A": 0.0, "neighbours_A": {"Mo": [1.75], "Si": [1.79, 1.79, 2.12, 2.12]}, "next_atom_beyond_those_A": 3.23, "Voronoi_volume_A3": 9.2, "Bader_charge_e": -0.63}, "over_the_lowest_form_eV": {"r²SCAN": 0.89}}, {"form": "C", "H": {"height_A": 0.0, "neighbours_A": {"Si": [1.67, 1.67], "Mo": [1.73]}, "next_atom_beyond_those_A": 2.63, "Voronoi_volume_A3": 9.5, "Bader_charge_e": -0.74}, "over_the_lowest_form_eV": {"r²SCAN": 0.95}}], "main_hops": [{"hop": 1, "between_forms": ["A", "A"], "atoms_that_move_A": [["H", 3.33]], "H_at_the_top": {"height_A": 0.0, "neighbours_A": {"Si": [1.67, 1.68], "Mo": [1.73]}, "next_atom_beyond_those_A": 2.79, "Voronoi_volume_A3": 11.2, "Bader_charge_e": -0.74}, "top_over_its_two_ends_eV": {"r²SCAN": [0.68, 0.68]}, "top_over_the_lowest_form_eV": {"r²SCAN": 0.68}}, {"hop": 2, "between_forms": ["C", "B"], "atoms_that_move_A": [["H", 1.22]], "H_at_the_top": {"height_A": 0.0, "neighbours_A": {"Mo": [1.71], "Si": [1.77, 1.77, 2.21, 2.21]}, "next_atom_beyond_those_A": 2.99, "Voronoi_volume_A3": 9.1, "Bader_charge_e": -0.63}, "top_over_its_two_ends_eV": {"r²SCAN": [0.01, 0.06]}, "top_over_the_lowest_form_eV": {"r²SCAN": 0.96}}, {"hop": 3, "between_forms": ["A", "B"], "atoms_that_move_A": [["H", 2.44]], "H_at_the_top": {"height_A": 0.13, "neighbours_A": {"Mo": [1.7], "Si": [1.71, 1.73]}, "next_atom_beyond_those_A": 2.66, "Voronoi_volume_A3": 10.7, "Bader_charge_e": -0.64}, "top_over_its_two_ends_eV": {"r²SCAN": [1.11, 0.22]}, "top_over_the_lowest_form_eV": {"r²SCAN": 1.11}}, {"hop": 4, "between_forms": ["A", "C"], "atoms_that_move_A": [["H", 2.41]], "H_at_the_top": {"height_A": 0.0, "neighbours_A": {"Si": [1.62, 1.62]}, "next_atom_beyond_those_A": 2.13, "Voronoi_volume_A3": 10.4, "Bader_charge_e": -0.7}, "top_over_its_two_ends_eV": {"r²SCAN": [1.16, 0.21]}, "top_over_the_lowest_form_eV": {"r²SCAN": 1.16}}], "lowest_route_along_[1-10]": {"hops_in_a_repeat": 2, "repeat_A": {"[1-10]": 4.53, "[11-1]": 0.0}, "highest_hop": 1, "migration_barrier_eV": {"r²SCAN": 0.68, "PBEsol": 0.81, "RPBE": 0.69}}, "lowest_route_along_[11-1]": {"hops_in_a_repeat": 3, "repeat_A": {"[1-10]": 0.0, "[11-1]": 4.52}, "highest_hop": 4, "migration_barrier_eV": {"r²SCAN": 1.16, "PBEsol": 1.25, "RPBE": 1.13}}}], "result": {"in the perfect crystal": {"migration_barrier_eV": {"r²SCAN": 0.36, "PBEsol": 0.42, "RPBE": 0.36}}, "along [1-10]": {"migration_barrier_eV": {"r²SCAN": 0.68, "PBEsol": 0.81, "RPBE": 0.69}}, "along [11-1]": {"migration_barrier_eV": {"r²SCAN": 1.16, "PBEsol": 1.25, "RPBE": 1.13}}, "segregation_energy_eV_negative_if_bound": {"r²SCAN": -0.9, "PBEsol": -0.92, "RPBE": -0.85}, "easiest_top_over_the_lowest_state_in_the_perfect_crystal_eV": {"r²SCAN": -0.22, "PBEsol": -0.11, "RPBE": -0.17}, "easiest_direction_less_the_perfect_crystal_eV": {"r²SCAN": 0.32, "PBEsol": 0.39, "RPBE": 0.32}, "agreement": "The methods agree on the sign. In r²SCAN, PBEsol and RPBE the migration barrier is higher along the boundary. They span 0.07 eV, or 18% of the largest.", "with_the_segregation_energy_counted": {"about": "That difference plus the segregation energy is the change in the activation energy of the flux that this defect carries, while it's dilute and in equilibrium with the perfect crystal. A strongly bound one soon fills its sites, and then gains less. Another defect may carry more.", "easiest_direction_less_the_perfect_crystal_eV": {"r²SCAN": -0.58, "PBEsol": -0.53, "RPBE": -0.53}, "agreement": "The methods agree on the sign. In r²SCAN, PBEsol and RPBE that flux has a lower activation energy along the boundary. They span 0.05 eV, or 9% of the largest."}, "log10_rates": {"about": "The common logarithm of (kT/h) exp(−E/kT), per second, with that migration barrier as E. The prefactor is assumed, and entropies and correlation are left out, so it may be off by a few powers of ten. It's for a defect that is already there.", "at_100_C": {"easiest direction": {"r²SCAN": 3.7, "PBEsol": 2.0, "RPBE": 3.6, "spread": 1.7}, "perfect crystal": {"r²SCAN": 8.0, "PBEsol": 7.2, "RPBE": 8.0, "spread": 0.8}}, "at_400_C": {"easiest direction": {"r²SCAN": 8.1, "PBEsol": 7.1, "RPBE": 8.0, "spread": 1.0}, "perfect crystal": {"r²SCAN": 10.5, "PBEsol": 10.0, "RPBE": 10.5, "spread": 0.5}}}}, "structures": {"of": "H as an interstitial, at the boundary, relaxed in r²SCAN", "cell_A": [[9.056, 0.0, 0.0], [4.528, 9.0347, 0.0], [0.0, 0.0, 28.2001]], "boundary_at_z_A": 14.1, "symbols": "Mo Si Si Si Si Mo Si Si Si Si Mo Si Si Si Si Mo Si Si Si Si Mo Si Si Mo Si Si Mo Si Si Mo Si Si Mo Si Si Mo Si Si Mo Si Si Mo Si Si Mo Si Si Mo Si Si Mo Si Si Mo Si Si Mo Mo Si Si Mo Si Si Mo Si Si Mo Si Si Mo Si Si Mo Si Si Mo Si Si Mo Si Si Mo Si Si Mo Si Si Mo Si Si Mo Si Si Mo Mo Si Si Mo Si Si Mo Si Si Mo Si Si Mo Si Si Mo Si Si Mo Si Si Mo Si Si Mo Si Si Mo Si Si Mo Si Si Mo Si Si Mo Mo Si Si Mo Si Si Mo Si Si Mo Si Si Mo Si Si Mo Si Si Mo Si Si Mo Si Si Mo Si Si Mo Si Si Mo Si Si Mo Si Si Mo H", "lowest_form_A": [[1.13, 0.52, 0.0], [3.4, 4.01, 1.13], [1.13, 2.73, 1.34], [1.13, 2.73, 26.86], [3.4, 4.01, 27.07], [5.66, 0.52, 0.0], [7.92, 4.01, 1.13], [5.66, 2.73, 1.34], [5.66, 2.73, 26.86], [7.92, 4.01, 27.07], [5.66, 5.03, 0.0], [7.92, 8.53, 1.13], [5.66, 7.25, 1.34], [5.66, 7.25, 26.86], [7.92, 8.53, 27.07], [10.19, 5.03, 0.0], [12.45, 8.53, 1.13], [10.19, 7.25, 1.34], [10.19, 7.25, 26.86], [12.45, 8.53, 27.07], [3.4, 1.69, 2.2], [1.13, 0.56, 2.74], [3.4, 3.96, 3.56], [1.13, 2.82, 4.09], [3.39, 1.7, 4.74], [1.13, 0.55, 5.41], [3.39, 3.96, 6.09], [1.13, 2.84, 6.7], [3.39, 1.69, 7.4], [1.13, 0.57, 8.01], [3.39, 3.97, 8.68], [1.13, 2.82, 9.36], [3.39, 1.7, 10.01], [1.13, 0.57, 10.54], [3.39, 3.96, 11.35], [1.13, 2.83, 11.9], [3.39, 1.79, 12.75], [1.13, 0.51, 12.97], [3.38, 4.01, 14.11], [1.15, 0.5, 15.23], [3.38, 1.78, 15.44], [1.14, 2.83, 16.31], [3.39, 3.96, 16.85], [1.13, 0.56, 17.66], [3.41, 1.71, 18.18], [1.13, 2.82, 18.85], [3.4, 3.97, 19.51], [1.13, 0.57, 20.18], [3.4, 1.69, 20.8], [1.13, 2.84, 21.5], [3.4, 3.96, 22.11], [1.13, 0.55, 22.79], [3.4, 1.7, 23.46], [1.13, 2.82, 24.11], [3.4, 3.96, 24.64], [1.13, 0.56, 25.46], [3.4, 1.69, 26.0], [7.92, 1.69, 2.2], [5.66, 0.56, 2.74], [7.92, 3.96, 3.56], [5.66, 2.82, 4.09], [7.92, 1.7, 4.74], [5.66, 0.55, 5.41], [7.92, 3.96, 6.09], [5.66, 2.84, 6.7], [7.92, 1.69, 7.39], [5.66, 0.57, 8.01], [7.92, 3.97, 8.69], [5.66, 2.82, 9.36], [7.92, 1.7, 10.01], [5.66, 0.57, 10.54], [7.92, 3.96, 11.35], [5.66, 2.84, 11.91], [7.94, 1.77, 12.73], [5.65, 0.5, 12.96], [7.87, 3.98, 14.11], [5.64, 0.49, 15.23], [7.98, 1.75, 15.49], [5.66, 2.83, 16.24], [7.93, 3.97, 16.85], [5.66, 0.57, 17.65], [7.92, 1.7, 18.19], [5.66, 2.81, 18.86], [7.93, 3.97, 19.51], [5.66, 0.57, 20.18], [7.93, 1.68, 20.81], [5.66, 2.84, 21.5], [7.92, 3.96, 22.11], [5.66, 0.55, 22.79], [7.92, 1.7, 23.46], [5.66, 2.82, 24.11], [7.92, 3.96, 24.64], [5.66, 0.56, 25.46], [7.92, 1.69, 26.0], [7.92, 6.21, 2.2], [5.66, 5.08, 2.74], [7.92, 8.47, 3.56], [5.66, 7.34, 4.09], [7.92, 6.22, 4.74], [5.66, 5.07, 5.41], [7.92, 8.47, 6.09], [5.66, 7.35, 6.7], [7.92, 6.2, 7.4], [5.66, 5.08, 8.01], [7.92, 8.49, 8.69], [5.66, 7.34, 9.35], [7.92, 6.22, 10.02], [5.66, 5.08, 10.54], [7.92, 8.48, 11.35], [5.65, 7.35, 11.9], [7.92, 6.3, 12.75], [5.64, 5.05, 12.96], [7.92, 8.52, 14.1], [5.62, 5.07, 15.22], [7.91, 6.3, 15.45], [5.66, 7.35, 16.31], [7.92, 8.48, 16.85], [5.66, 5.08, 17.65], [7.92, 6.22, 18.19], [5.66, 7.34, 18.85], [7.92, 8.49, 19.52], [5.66, 5.08, 20.18], [7.92, 6.2, 20.8], [5.66, 7.35, 21.5], [7.92, 8.47, 22.11], [5.66, 5.07, 22.79], [7.92, 6.22, 23.46], [5.66, 7.34, 24.11], [7.92, 8.47, 24.64], [5.66, 5.08, 25.46], [7.92, 6.21, 26.0], [12.45, 6.21, 2.2], [10.19, 5.08, 2.74], [12.45, 8.47, 3.56], [10.19, 7.34, 4.09], [12.45, 6.22, 4.74], [10.19, 5.07, 5.41], [12.45, 8.47, 6.09], [10.19, 7.35, 6.7], [12.45, 6.2, 7.39], [10.18, 5.08, 8.01], [12.45, 8.49, 8.68], [10.18, 7.34, 9.35], [12.45, 6.22, 10.01], [10.18, 5.08, 10.54], [12.45, 8.48, 11.35], [10.18, 7.35, 11.9], [12.44, 6.31, 12.75], [10.19, 5.03, 12.97], [12.44, 8.54, 14.11], [10.18, 5.03, 15.23], [12.43, 6.31, 15.44], [10.18, 7.34, 16.3], [12.45, 8.47, 16.86], [10.19, 5.08, 17.66], [12.45, 6.22, 18.19], [10.19, 7.34, 18.85], [12.45, 8.49, 19.52], [10.19, 5.08, 20.19], [12.45, 6.2, 20.81], [10.19, 7.35, 21.5], [12.45, 8.47, 22.11], [10.19, 5.07, 22.79], [12.45, 6.22, 23.46], [10.19, 7.34, 24.11], [12.45, 8.47, 24.64], [10.19, 5.08, 25.46], [12.45, 6.21, 26.0], [6.26, 2.88, 14.45]], "top_of_the_easiest_route_A": [[1.13, 0.52, 0.0], [3.4, 4.01, 1.13], [1.13, 2.73, 1.34], [1.13, 2.73, 26.86], [3.4, 4.01, 27.07], [5.66, 0.52, 0.0], [7.92, 4.01, 1.13], [5.66, 2.73, 1.34], [5.66, 2.73, 26.86], [7.92, 4.01, 27.07], [5.66, 5.03, 0.0], [7.92, 8.53, 1.13], [5.66, 7.25, 1.34], [5.66, 7.25, 26.86], [7.92, 8.53, 27.07], [10.19, 5.03, 0.0], [12.45, 8.53, 1.13], [10.19, 7.25, 1.34], [10.19, 7.25, 26.86], [12.45, 8.53, 27.07], [3.4, 1.69, 2.2], [1.13, 0.56, 2.74], [3.4, 3.96, 3.55], [1.13, 2.82, 4.09], [3.4, 1.7, 4.74], [1.13, 0.55, 5.4], [3.4, 3.96, 6.08], [1.13, 2.84, 6.69], [3.4, 1.68, 7.39], [1.13, 0.57, 8.0], [3.4, 3.97, 8.68], [1.13, 2.82, 9.34], [3.4, 1.7, 10.01], [1.14, 0.56, 10.53], [3.4, 3.96, 11.34], [1.12, 2.83, 11.88], [3.4, 1.79, 12.75], [1.13, 0.51, 12.97], [3.39, 4.01, 14.1], [1.13, 0.51, 15.23], [3.4, 1.79, 15.45], [1.12, 2.83, 16.32], [3.4, 3.96, 16.86], [1.14, 0.56, 17.67], [3.4, 1.7, 18.19], [1.13, 2.82, 18.86], [3.4, 3.97, 19.52], [1.13, 0.57, 20.2], [3.4, 1.68, 20.81], [1.13, 2.84, 21.51], [3.4, 3.96, 22.12], [1.13, 0.55, 22.8], [3.4, 1.7, 23.46], [1.13, 2.82, 24.11], [3.4, 3.96, 24.65], [1.13, 0.56, 25.46], [3.4, 1.69, 26.0], [7.92, 1.69, 2.2], [5.66, 0.56, 2.74], [7.92, 3.96, 3.55], [5.66, 2.82, 4.09], [7.92, 1.7, 4.73], [5.66, 0.55, 5.4], [7.92, 3.96, 6.08], [5.66, 2.84, 6.69], [7.92, 1.68, 7.37], [5.66, 0.57, 8.0], [7.92, 3.97, 8.67], [5.66, 2.82, 9.34], [7.92, 1.7, 9.98], [5.65, 0.56, 10.53], [7.92, 3.97, 11.33], [5.67, 2.83, 11.88], [7.92, 1.7, 12.53], [5.66, 0.51, 12.97], [7.92, 4.0, 14.1], [5.66, 0.51, 15.23], [7.92, 1.7, 15.67], [5.67, 2.83, 16.32], [7.92, 3.97, 16.87], [5.65, 0.56, 17.67], [7.92, 1.7, 18.22], [5.66, 2.82, 18.86], [7.92, 3.97, 19.53], [5.66, 0.57, 20.2], [7.92, 1.68, 20.83], [5.66, 2.84, 21.51], [7.92, 3.96, 22.12], [5.66, 0.55, 22.8], [7.92, 1.7, 23.47], [5.66, 2.82, 24.11], [7.92, 3.96, 24.65], [5.66, 0.56, 25.46], [7.92, 1.69, 26.0], [7.92, 6.21, 2.2], [5.66, 5.08, 2.74], [7.92, 8.47, 3.55], [5.66, 7.34, 4.09], [7.92, 6.22, 4.74], [5.66, 5.07, 5.4], [7.92, 8.47, 6.08], [5.66, 7.35, 6.69], [7.92, 6.2, 7.39], [5.66, 5.08, 8.01], [7.92, 8.49, 8.68], [5.66, 7.34, 9.34], [7.92, 6.22, 10.01], [5.66, 5.08, 10.54], [7.92, 8.48, 11.35], [5.66, 7.35, 11.89], [7.92, 6.31, 12.75], [5.66, 5.03, 12.97], [7.92, 8.53, 14.1], [5.66, 5.03, 15.23], [7.92, 6.31, 15.45], [5.66, 7.35, 16.31], [7.92, 8.48, 16.85], [5.66, 5.08, 17.66], [7.92, 6.22, 18.19], [5.66, 7.34, 18.86], [7.92, 8.49, 19.52], [5.66, 5.08, 20.2], [7.92, 6.2, 20.81], [5.66, 7.35, 21.51], [7.92, 8.47, 22.12], [5.66, 5.07, 22.8], [7.92, 6.22, 23.46], [5.66, 7.34, 24.11], [7.92, 8.47, 24.65], [5.66, 5.08, 25.46], [7.92, 6.21, 26.0], [12.45, 6.21, 2.2], [10.19, 5.08, 2.74], [12.45, 8.47, 3.55], [10.19, 7.34, 4.09], [12.45, 6.22, 4.74], [10.19, 5.07, 5.4], [12.45, 8.47, 6.08], [10.19, 7.35, 6.69], [12.45, 6.2, 7.39], [10.19, 5.08, 8.01], [12.45, 8.48, 8.67], [10.19, 7.34, 9.34], [12.45, 6.22, 10.0], [10.19, 5.08, 10.54], [12.45, 8.44, 11.32], [10.19, 7.35, 11.89], [12.45, 6.31, 12.76], [10.19, 5.03, 12.97], [12.45, 8.52, 14.1], [10.19, 5.03, 15.23], [12.45, 6.31, 15.44], [10.19, 7.35, 16.31], [12.45, 8.44, 16.89], [10.19, 5.08, 17.66], [12.45, 6.22, 18.2], [10.19, 7.34, 18.86], [12.45, 8.48, 19.53], [10.19, 5.08, 20.2], [12.45, 6.2, 20.81], [10.19, 7.35, 21.51], [12.45, 8.47, 22.12], [10.19, 5.07, 22.8], [12.45, 6.22, 23.46], [10.19, 7.34, 24.11], [12.45, 8.47, 24.65], [10.19, 5.08, 25.46], [12.45, 6.21, 26.0], [7.93, 2.28, 14.1]]}, "run_times": ["search for forms and paths on the learned potential PET-MAD (169 atoms): 2,794 s on 16 vCPUs (Intel Xeon).", "r²SCAN relaxations of forms, paths and saddles in the DFT code, 20 runs (82 to 169 atoms): 152 to 8,157 s each on 8 vCPUs (AMD EPYC, Intel Xeon).", "search for forms and paths on the learned potential PET-MAD, 12 runs (82 to 169 atoms): 4 to 736 s each on 8 vCPUs (AMD EPYC, Intel Xeon).", "r²SCAN single point, with a search for lower electronic states, in the DFT code, 8 runs (168 to 169 atoms): 527 to 1,642 s each on 16 vCPUs (AMD EPYC, AMD EPYC 9755, Intel Xeon).", "PBEsol stresses of the perfect crystal, for its lattice, in the DFT code (3 atoms): 20 s on 16 vCPUs (AMD EPYC).", "PBEsol single point, with a search for lower electronic states, in the DFT code, 5 runs (168 to 169 atoms): 326 to 755 s each on 16 vCPUs (AMD EPYC, AMD EPYC 9755, Intel Xeon).", "RPBE stresses of the perfect crystal, for its lattice, in the DFT code (3 atoms): 19 s on 16 vCPUs (AMD EPYC).", "RPBE single point, with a search for lower electronic states, in the DFT code, 5 runs (168 to 169 atoms): 299 to 729 s each on 16 vCPUs (AMD EPYC, AMD EPYC 9755, Intel Xeon Platinum 8488C).", "r²SCAN single point, with a search for lower electronic states, in the DFT code, 4 runs (81 to 82 atoms): 311 to 457 s each on 8 vCPUs (AMD EPYC, AMD EPYC 9755, Intel Xeon).", "PBEsol single point, with a search for lower electronic states, in the DFT code, 4 runs (81 to 82 atoms): 178 to 336 s each on 8 vCPUs (AMD EPYC, AMD EPYC 9755, Intel Xeon).", "RPBE single point, with a search for lower electronic states, in the DFT code, 4 runs (81 to 82 atoms): 181 to 204 s each on 8 vCPUs (AMD EPYC, Intel Xeon).", "r²SCAN relaxation (82 atoms): 78 s on 8 vCPUs (AMD EPYC).", "rev-vdW-DF2 stresses of the perfect crystal, for its lattice, in the DFT code (3 atoms): 36 s on 16 vCPUs (Intel Xeon).", "rev-vdW-DF2 single point, with a search for lower electronic states, in the DFT code, 2 runs (81 to 82 atoms): 142 to 155 s each on 8 vCPUs (AMD EPYC).", "r²SCAN relaxation (433 atoms): 17 s on one H100.", "r²SCAN single point, with a search for lower electronic states, in the DFT code, 2 runs (432 to 433 atoms): 56 to 74 s each on one H100.", "PBEsol single point, with a search for lower electronic states, in the DFT code, 2 runs (432 to 433 atoms): 26 to 38 s each on one H100.", "RPBE single point, with a search for lower electronic states, in the DFT code, 2 runs (432 to 433 atoms): 25 to 40 s each on one H100.", "rev-vdW-DF2 single point, with a search for lower electronic states, in the DFT code, 2 runs (432 to 433 atoms): 31 to 55 s each on one H100."]}